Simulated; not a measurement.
{"subject": "Segregation of Al to the Σ7 (0001) twist boundary of Ru (hcp)", "series": ["Guests at the Σ7 (0001) twist boundary of Ru (hcp), in which the guest changes", "Al at the grain boundaries of Ru (hcp), in which the boundary changes", "Al at the Σ7 (0001) twist boundary of hcp metals, in which the host changes"], "method": "Plane-wave PAW r²SCAN, at a cutoff of 450 eV, with no spin–orbit coupling, zero-point energy or entropy. The periodic cell has 252 sites and one guest for every 1.33 nm² of the boundary, 12.4 Å from its images. Its size is fixed, and its second boundary, whose atoms are held, is 12.9 Å away. The learned potential PET-MAD proposed forms at the boundary from 21 starts. r²SCAN relaxed 6 of those forms, mostly the likeliest to be lowest. The perfect crystal, in a cell of 96 sites, was searched likewise. The starts had the guest both on sites and in holes, and an atom that it replaces goes to the perfect crystal. A guest beside a vacancy wasn't tried, and a large one may lie lower there. Relaxations ran to 0.015 eV/Å, looser than the program's default, on 4 k-points with a Gaussian smearing of 0.25 eV. Each energy is a single point on 20 k-points, at a smearing of 0.15 eV, with a search for lower electronic states, extrapolated to no smearing. In those the program solves a few k-points and interpolates to the rest, which isn't its default, and the search's trials take a coarser mesh. The other cells' meshes are about as dense. The other methods are such single points on r²SCAN's lowest structures, scaled to their own volume of Ru: PBEsol (360 eV, lengths × 0.9954) and RPBE (360 eV, lengths × 1.0116). Neighbours are an element's atoms up to 1.25 times as far as its nearest. A segregation energy is a form's energy less that of the guest's lowest form in the perfect crystal, so a negative one means that the boundary binds it. Whether the guest would dissolve or precipitate isn't tested.", "known_errors": "In our tests on 14 cases in metals, twice the area moved the lowest segregation energy by 0.04 eV on average (6% of the mean size, and at most 0.20 eV), and the change in the work of separation by 0.05 eV on average (5% of the mean size, and at most 0.39 eV). Harder searches on other potentials found a form over 0.05 eV lower, in the bulk or at the boundary, in none of 40 random cases, and on the faces in 1 of 40.", "lab_check": "This sort missed its lab check, of segregation energies in metals. Differences between guests' enthalpies in one metal were off by 0.43 eV, or 139% of their measured size. The median of three of our higher-energy boundaries stood for a polycrystal. Ours is the lowest site's energy at 0 K, while a measurement is made hot, and averages over many sites.", "clean_boundary": {"method": "r²SCAN", "crystal": "hcp", "sigma": 7, "disorientation_deg": 21.79, "energy_J_m2": 1.159, "excess_volume_A": 0.14, "work_of_separation_J_m2": 4.52, "roomiest_hole_radius_A": 1.98, "roomiest_hole_radius_in_the_bulk_A": 1.89, "repeat_in_coincidence_cells": 1, "found_by": "A search of 5,149 trials on interatomic potentials, ranked by the learned PET-MAD, varied the grains' slide, the boundary's number of atoms and its repeat, at the crystal's composition. r²SCAN relaxed the lowest candidates, and this is the lowest of those that ended soundly, or the simplest that ties with it. Another form lies within 3% of its energy."}, "in_the_perfect_crystal": [{"form": "in place of Ru", "r²SCAN": {"site_without_the_guest": {"neighbours": "12 Ru at a mean 2.67 Å", "Voronoi_volume_A3": 13.5}, "guest_to_neighbours_A": {"Ru": [2.67, 2.67, 2.67, 2.67, 2.67, 2.67, 2.72, 2.72, 2.72, 2.72, 2.72, 2.72]}, "guest_Voronoi_volume_A3": 13.8, "largest_move_of_the_host_A": 0.03, "guest_Bader_charge_e": 2.05}}], "at_the_boundary": [{"form": "in place of Ru, 1.2 Å from the plane", "such_places_per_nm2": 13.54, "r²SCAN": {"site_without_the_guest": {"neighbours": "12 Ru at a mean 2.71 Å", "Voronoi_volume_A3": 14.0}, "guest_to_neighbours_A": {"Ru": [2.57, 2.67, 2.68, 2.68, 2.68, 2.69, 2.7, 2.71, 2.77, 2.79, 2.8, 3.06]}, "guest_Voronoi_volume_A3": 14.3, "largest_move_of_the_host_A": 0.05, "guest_Bader_charge_e": 1.95}}, {"form": "in place of Ru, 1.2 Å from the plane (the roomiest site)", "such_places_per_nm2": 13.54, "r²SCAN": {"site_without_the_guest": {"neighbours": "10 Ru at a mean 2.65 Å", "Voronoi_volume_A3": 14.1}, "guest_to_neighbours_A": {"Ru": [2.47, 2.59, 2.63, 2.63, 2.68, 2.71, 2.78, 2.79, 2.79, 2.8, 3.03]}, "guest_Voronoi_volume_A3": 14.4, "largest_move_of_the_host_A": 0.08, "guest_Bader_charge_e": 1.91}}, {"form": "in place of Ru, 1.1 Å from the plane", "such_places_per_nm2": 4.51, "r²SCAN": {"site_without_the_guest": {"neighbours": "12 Ru at a mean 2.69 Å", "Voronoi_volume_A3": 13.8}, "guest_to_neighbours_A": {"Ru": [2.68, 2.68, 2.68, 2.71, 2.71, 2.71, 2.71, 2.71, 2.71, 2.75, 2.76, 2.76]}, "guest_Voronoi_volume_A3": 14.1, "guest_Bader_charge_e": 1.95}}, {"form": "in place of Ru, 3.3 Å from the plane (the tightest site)", "such_places_per_nm2": 4.51, "r²SCAN": {"site_without_the_guest": {"neighbours": "12 Ru at a mean 2.66 Å", "Voronoi_volume_A3": 13.3}, "guest_to_neighbours_A": {"Ru": [2.64, 2.64, 2.64, 2.66, 2.66, 2.66, 2.7, 2.7, 2.7, 2.71, 2.71, 2.71]}, "guest_Voronoi_volume_A3": 13.6, "guest_Bader_charge_e": 2.08}}, {"form": "in place of Ru, 3.3 Å from the plane", "such_places_per_nm2": 13.54, "r²SCAN": {"site_without_the_guest": {"neighbours": "12 Ru at a mean 2.66 Å", "Voronoi_volume_A3": 13.4}, "guest_to_neighbours_A": {"Ru": [2.59, 2.66, 2.66, 2.68, 2.68, 2.69, 2.7, 2.7, 2.7, 2.71, 2.71, 2.76]}, "guest_Voronoi_volume_A3": 13.7, "largest_move_of_the_host_A": 0.08, "guest_Bader_charge_e": 2.08}}, {"form": "in place of Ru, 3.2 Å from the plane", "such_places_per_nm2": 13.54, "r²SCAN": {"site_without_the_guest": {"neighbours": "12 Ru at a mean 2.67 Å", "Voronoi_volume_A3": 13.4}, "guest_to_neighbours_A": {"Ru": [2.59, 2.63, 2.65, 2.66, 2.67, 2.68, 2.69, 2.7, 2.72, 2.73, 2.75, 2.76]}, "guest_Voronoi_volume_A3": 13.7, "largest_move_of_the_host_A": 0.15, "guest_Bader_charge_e": 2.08}}], "cohesion": {"method": "The cell is parted at the weakest cut that was found for the clean boundary (others may be as weak) by 13 Å of vacuum, with a dipole correction, and relaxed. The change in the work of separation is the guest's energy on the faces less that in its lowest form at the boundary (Rice and Wang's measure), so a positive one strengthens it and a negative one embrittles it. This is ideal brittle parting, with no plasticity, and it matters only as far as the guest gathers there. r²SCAN relaxed 2 of the potential's forms on the faces.", "lab_check": "This sort passed its lab check, of the sign of a guest's effect on cohesion in metals. Most of those measurements are loose, and the size of the change is unchecked.", "with_the_guest_in_its_lowest_form_on_or_just_under_either_face": {"form": "in place of Ru, 0.1 Å beyond the outermost plane of a face", "r²SCAN": {"site_without_the_guest": {"neighbours": "9 Ru at a mean 2.66 Å"}, "guest_to_neighbours_A": {"Ru": [2.72, 2.72, 2.72, 2.75, 2.75, 2.75, 2.75, 2.76, 2.76]}, "largest_move_of_the_host_A": 0.06, "guest_Bader_charge_e": 1.45, "change_in_work_function_eV": -0.03, "segregation_energy_eV": -1.11}, "change_in_work_of_separation_eV_per_guest": {"r²SCAN": -0.54, "PBEsol": -0.6, "RPBE": -0.45}, "at_this_coverage": {"r²SCAN": {"J_m2": -0.07, "percent_of_the_clean_work": -1.4}}, "agreement": "The methods agree on the sign. In r²SCAN, PBEsol and RPBE it lowers the work of separation of the boundary. They span 0.15 eV, or 25% of the largest."}, "with_the_guest_left_where_that_cut_finds_it": "the same form"}, "structure": {"about": "The lowest form at the boundary, relaxed in r²SCAN, in Å, from the guest outwards. The boundary is normal to z.", "cell": [[12.392, 0.0, 0.0], [-6.196, 10.732, 0.0], [0.0, 0.0, 25.844]], "atoms": "Al 0.00 0.00 0.00; Ru -1.26 -0.02 2.24; Ru 1.41 0.50 -2.22; Ru -1.80 -1.98 -0.07; Ru 2.63 -0.51 -0.05; Ru 1.71 2.06 -0.06; Ru -0.33 -1.53 -2.19; Ru 1.44 0.53 2.22; Ru -1.24 1.01 -2.19; Ru -1.04 2.56 -0.08; Ru 0.89 -2.65 -0.07; Ru -2.75 0.52 -0.01; Ru 0.51 -1.99 2.27; Ru -0.27 2.54 2.27; Ru 2.30 -2.04 -2.16; Ru 0.52 3.04 -2.16; Ru -3.01 -1.02 -2.16; Ru -2.17 -2.61 2.29; Ru 3.21 -1.54 2.26; Ru -2.99 2.04 2.24; Ru -0.06 0.00 -4.28; Ru 2.30 3.08 2.26; Ru -0.05 1.01 4.34; Ru -3.90 -0.50 2.24; Ru 4.06 0.01 -2.17; Ru 3.18 2.56 -2.17; Ru 0.87 4.54 -0.09; Ru 3.48 -3.07 0.00; Ru 4.38 1.60 -0.10; Ru 0.52 -4.11 -2.17; Ru -2.13 -3.56 -2.17; Ru -0.96 -1.54 4.35; Ru -3.89 1.54 -2.17; Ru -2.14 3.60 -2.17; Ru -1.01 -4.61 -0.10; Ru 4.03 0.97 2.27; Ru -3.60 3.08 -0.07; Ru -4.51 -1.54 -0.06; Ru 1.72 -1.03 4.35; Ru 2.60 -0.51 -4.30; Ru 1.71 2.04 -4.30; Ru 0.83 -2.56 -4.31; Ru -0.95 2.56 -4.30; Ru -2.72 0.51 -4.28; Ru -1.83 -2.04 -4.31; Ru -0.28 -4.62 2.28; Ru -2.70 0.51 4.38; Ru 2.30 -4.08 2.24; Ru 5.17 -1.04 -0.10; Ru 2.59 1.53 4.35; Ru 3.47 4.07 -0.01; Ru 1.68 -5.11 -0.07; Ru -5.31 0.97 -0.10; Ru -3.58 -4.05 -0.07; Ru -1.80 5.16 -0.10; Ru -2.16 4.55 2.28; Ru -1.81 3.05 4.35; Ru 0.51 5.17 2.28; Ru 0.84 -3.56 4.34; Ru 0.84 3.59 4.35; Ru 4.96 -2.57 -2.17; Ru 3.18 -4.59 -2.17; Ru -3.61 -2.04 4.35; Ru 2.31 5.11 -2.16; Ru -5.67 -0.53 -2.17; Ru 4.38 -0.53 4.35; Ru -1.82 -4.11 4.35; Ru 3.48 -3.07 -4.27; Ru 4.37 1.54 -4.30; Ru -5.68 1.60 2.27; Ru -2.99 -5.11 2.24; Ru 0.83 4.59 -4.30; Ru -0.95 -4.60 -4.30; Ru -4.48 -1.53 -4.29; Ru -3.60 3.07 -4.29; Ru 3.49 -3.07 4.39; Ru 5.91 -1.04 2.28; Ru 4.95 -3.60 2.25; Ru -1.24 0.00 6.47; Ru 1.42 0.51 6.46; Ru -0.35 -1.54 -6.44; Ru 1.42 0.51 -6.47; Ru -1.24 1.02 -6.45; Ru -4.78 4.09 2.18; Ru -4.78 4.09 -2.21; Ru -4.47 2.56 4.34; Ru 0.53 -2.04 6.48; Ru 5.24 -1.02 -4.30; Ru 3.48 4.09 -4.27; Ru 1.71 -5.11 -4.29; Ru -5.35 0.01 4.34; Ru -1.83 5.12 -4.30; Ru -3.60 -4.09 -4.29; Ru 3.49 4.09 4.39; Ru -5.37 1.02 -4.30; Ru -0.34 2.55 6.48; Ru 6.15 -3.59 -0.06; Ru 2.30 -2.05 -6.44; Ru 0.53 3.06 -6.43; Ru -6.53 2.04 -2.17; Ru -3.01 -1.02 -6.44; Ru -6.25 3.56 -0.07; Ru -2.12 -2.56 6.48; Ru 3.19 -1.54 6.47; Ru -3.01 2.04 6.46; Ru 2.31 3.06 6.47; Ru -3.89 -0.51 6.47; Ru -3.60 5.11 4.35; Ru 4.07 0.00 -6.44; Ru 3.18 2.56 -6.45; Ru 0.53 -4.10 -6.44; Ru -2.13 -3.57 -6.44; Ru -2.13 3.58 -6.44; Ru -3.89 1.53 -6.45; Ru 4.07 1.01 6.48; Ru 6.14 -2.57 4.35; Ru -0.34 -4.60 6.48; Ru 2.31 -4.09 6.47; Ru 5.86 -5.11 -2.17; Ru -2.12 4.59 6.48; Ru 0.53 5.11 6.48; Ru 6.14 -3.58 -4.29; Ru -6.26 3.58 -4.29; Ru 7.61 -3.07 -2.21; Ru 7.62 -3.07 2.19; Ru 5.24 -5.11 4.35; Ru 4.96 -2.56 -6.45; Ru 3.18 -4.60 -6.45; Ru 2.30 5.11 -6.45; Ru -7.44 3.56 2.24; Ru -0.06 0.01 -8.57; Ru -5.67 -0.52 -6.44; Ru -7.15 2.04 4.34; Ru -0.05 1.02 8.63; Ru -5.66 1.53 6.48; Ru -3.01 -5.12 6.47; Ru 5.85 -1.03 6.48; Ru -0.95 -1.54 8.62; Ru 1.72 -1.02 8.63; Ru -6.25 4.59 4.35; Ru 4.96 -3.58 6.47; Ru -2.71 0.51 -8.54; Ru 2.59 -0.52 -8.58; Ru 1.72 2.04 -8.58; Ru 0.84 -2.57 -8.58; Ru -1.82 -2.03 -8.58; Ru -0.96 2.55 -8.58; Ru -7.44 4.59 -2.17; Ru -4.78 4.08 6.45; Ru -4.78 4.09 -6.47; Ru -2.71 0.51 8.65; Ru 2.60 1.53 8.63; Ru -1.82 3.06 8.62; Ru 0.83 -3.57 8.62; Ru 0.83 3.58 8.62; Ru -6.54 2.04 -6.44; Ru -3.60 -2.05 8.63; Ru 4.37 -0.52 8.62; Ru 3.48 -3.07 -8.53; Ru -1.82 -4.10 8.62; Ru 4.38 1.55 -8.58; Ru 0.84 4.58 -8.58; Ru -0.96 -4.60 -8.58; Ru -4.48 -1.54 -8.57; Ru -3.61 3.06 -8.58; Ru 3.48 -3.07 8.65; Ru -4.48 2.55 8.63; Ru 3.48 4.09 -8.53; Ru 5.85 -5.11 -6.44; Ru 5.23 -1.02 -8.58; Ru 1.72 -5.12 -8.58; Ru 7.92 -4.60 4.35; Ru -5.36 0.00 8.62; Ru -1.82 5.13 -8.58; Ru -5.36 1.00 -8.58; Ru -3.61 -4.09 -8.58; Ru 3.48 4.08 8.65; Ru 7.62 -3.07 6.46; Ru 7.61 -3.07 -6.47; Ru -7.43 3.58 6.47; Ru -3.60 5.11 8.63; Ru -0.28 -1.52 -10.65; Ru -1.25 1.03 -10.68; Ru 1.42 0.51 10.72; Ru -1.24 0.01 10.76; Ru 1.42 0.51 -10.74; Ru -7.44 4.59 -6.45; Ru 6.14 -2.56 8.63; Ru 0.52 -2.03 10.76; Ru -0.33 2.55 10.76; Ru 0.51 3.00 -10.65; Ru 2.30 -2.06 -10.68; Ru 6.14 -3.57 -8.58; Ru -2.99 -1.02 -10.68; Ru -6.25 3.58 -8.58; Ru -2.13 -2.58 10.76; Ru 5.25 -5.11 8.62; Ru 3.18 -1.54 10.75; Ru -3.02 2.03 10.75; Ru -7.14 2.04 8.62; Ru 4.03 0.05 -10.65; Ru 2.31 3.06 10.76; Ru -2.17 -3.53 -10.65; Ru 3.21 2.55 -10.68; Ru 0.51 -4.16 -10.65; Ru -3.88 -0.52 10.76; Ru -2.17 3.63 -10.65; Ru -3.90 1.52 -10.68; Ru 4.06 1.00 10.76; Ru -6.25 4.59 8.63; Ru -0.33 -4.60 10.76; Ru 2.31 -4.10 10.76; Ru -2.13 4.58 10.76; Ru 0.52 5.12 10.76; Ru 4.95 -2.54 -10.68; Ru 2.30 5.09 -10.68; Ru 3.21 -4.60 -10.68; Ru -5.69 -0.58 -10.65; Ru -5.67 1.55 10.76; Ru -3.02 -5.12 10.76; Ru 5.86 -1.03 10.76; Ru 4.96 -3.57 10.76; Ru -4.78 4.08 10.71; Ru -4.78 4.09 -10.74; Ru 7.91 -4.60 8.63; Ru -6.48 2.06 -10.65; Ru -0.05 1.03 12.86; Ru -1.01 -1.52 12.83; Ru 1.70 -1.02 12.86; Ru 5.91 -5.10 -10.65; Ru 2.61 1.52 12.86; Ru -2.71 0.51 12.92; Ru -1.81 3.00 12.83; Ru 0.87 -3.53 12.83; Ru 0.87 3.63 12.83; Ru 7.61 -3.07 10.71; Ru -3.59 -2.06 12.86; Ru 7.61 -3.07 -10.74; Ru -7.43 3.58 10.76; Ru 4.39 -0.58 12.83; Ru -1.81 -4.16 12.83; Ru 3.48 -3.07 12.92; Ru -7.44 4.61 -10.68; Ru -4.50 2.55 12.86; Ru -5.32 0.05 12.83; Ru 3.48 4.09 12.92; Ru -3.59 5.09 12.86; Ru 6.15 -2.54 12.86; Ru 5.18 -5.10 12.83; Ru -7.21 2.06 12.83; Ru -6.24 4.61 12.86; Ru 7.89 -4.60 12.86"}, "run_times": ["relaxations with the learned potential PET-MAD, which propose the guest's sites, 3 runs (96 to 252 atoms): 134 to 281 s each on 16 vCPUs (AMD EPYC).", "r²SCAN relaxation, 3 runs (96 to 97 atoms): 79 to 445 s each on 8 vCPUs (AMD EPYC).", "r²SCAN single point, with a search for lower electronic states, in the DFT code, 2 runs (96 atoms): 659 to 691 s each on 8 vCPUs (AMD EPYC).", "PBEsol stresses of the perfect crystal, for its lattice, in the DFT code (2 atoms): 13 s on 16 vCPUs (AMD EPYC).", "PBEsol single point, with a search for lower electronic states, in the DFT code, 2 runs (96 atoms): 295 to 441 s each on 8 vCPUs (AMD EPYC).", "RPBE stresses of the perfect crystal, for its lattice, in the DFT code (2 atoms): 13 s on 16 vCPUs (AMD EPYC).", "RPBE single point, with a search for lower electronic states, in the DFT code, 2 runs (96 atoms): 255 to 530 s each on 8 vCPUs (AMD EPYC).", "r²SCAN relaxation, 8 runs (252 atoms): 377 to 988 s each on 16 vCPUs (AMD EPYC, Intel Xeon).", "r²SCAN single point, with a search for lower electronic states, in the DFT code, 7 runs (252 atoms): 1,528 to 5,446 s each on 32 vCPUs (AMD EPYC, Intel Xeon).", "PBEsol single point, with a search for lower electronic states, in the DFT code, 2 runs (252 atoms): 42 to 59 s each on one H100.", "PBEsol single point, with a search for lower electronic states, in the DFT code, 2 runs (252 atoms): 43 to 59 s each on one H200.", "RPBE single point, with a search for lower electronic states, in the DFT code, 2 runs (252 atoms): 45 to 60 s each on one H100.", "RPBE single point, with a search for lower electronic states, in the DFT code, 2 runs (252 atoms): 46 to 59 s each on one H200.", "r²SCAN relaxation (252 atoms): 26 s on one H200.", "r²SCAN relaxation, 3 runs (252 atoms): 25 to 39 s each on one H100.", "r²SCAN single point, with a search for lower electronic states, in the DFT code (252 atoms): 132 s on one H200.", "r²SCAN single point, with a search for lower electronic states, in the DFT code (252 atoms): 156 s on one H100."]}